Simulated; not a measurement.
{"formula": "Sr7Ru4O19", "space_group": "C2/m", "property": "orbital make-up of the electronic states", "method": {"name": "r²SCAN, with Löwdin's projections of the states", "program": "our DFT code", "known_error": "In our tests on 61 crystals, our DFT code and VASP agreed within 0.05 eV on a centre and 1 point on a share nine times in ten, but another choice of orbitals often changes a share by 10 to 60% of itself, and typically moves a centre by 0.1 eV, or by 0.3 for an early metal's d and 0.7 for a metal's p."}, "notes": ["Our DFT code projects the states on free atoms' orbitals, made orthogonal by Löwdin's method, and our own script averages over energy, so counts and shares are approximate.", "A shell's centre is the mean energy of the middle 80% of its filled states, over all its element's atoms, and its marks are the means around their 10% and 90% points. Its count includes its share of the bonds, so a formally empty shell has one too.", "What a shell has below the lowest energy that is counted, as in the 2s bands of N, O and F, is left out, so its count can be short.", "Energies are from the Fermi level, and states are counted down to −12 eV. A shell may have gaps between its marks, so its centre is a mean and needn't be a level. Weight in a distant band can pull a mark far out, and the centre too.", "Densities of states are of both spins, and are converged to about 5%, except beside narrow peaks and in dips. Those at the Fermi level are averaged over about 0.1 eV, so beside a steep edge they take in its tail.", "The rest of the states lies in shells that aren't named, such as most elements' outer s, or in no orbital, as between the atoms. Most metals' empty p shells aren't projected on, so their neighbours' counts and shares take in part of that weight.", "The empty d shell of Sr is projected on for the shares, and not for the counts.", "The d shell of Sr is wide enough to take in part of the neighbours' states, so its weight at the Fermi level can be too high.", "The remaining notes are on the crystal's structure and ground state.", "Without a U, r²SCAN can turn an insulating oxide or halide with moments into a metal.", "r²SCAN can give a metal moments that are too large, or that the real one lacks, and can choose the wrong order."], "caution": "The crystal's structure or ground state is in some doubt; see the notes after the results.", "values": {"filled_shells": {"Ru 4d": {"electrons_per_atom": 5.4, "centre_eV": -5.12, "lower_mark_eV": -6.7, "upper_mark_eV": -0.7}, "O 2p": {"electrons_per_atom": 4.9, "centre_eV": -2.99, "lower_mark_eV": -5.9, "upper_mark_eV": -1.1}}, "states_at_the_fermi_level_per_eV_per_atom": 0.41, "mean_states_per_eV_per_atom_in_ranges_from_the_fermi_level": {"−1.5 to 0 eV": 0.45, "−0.3 to 0 eV": 0.54, "0 to 0.3 eV": 0.24, "0 to 1.5 eV": 0.33}, "shares_at_the_fermi_level_percent": {"O 2p": 56, "Ru 4d": 38, "Sr 4d": 3, "the rest": 3}, "states_at_the_fermi_level_per_eV_per_atom_of_its_element": {"Sr 4d": 0.056, "Ru 4d": 1.15, "O 2p": 0.36}}, "structure": {"cell": {"a": 13.576, "b": 5.548, "c": 10.345, "beta": 98.58}, "sites": [["Sr", "2a", 0, 0, 0], ["Sr", "4i", 0.0793, 0, 0.6687], ["Sr", "4i", 0.2988, 0, 0.9086], ["Sr", "4i", 0.3616, 0, 0.5495], ["Ru", "4i", 0.1729, 0, 0.2847], ["Ru", "4i", 0.4634, 0, 0.1783], ["O", "2b", 0, 0.5, 0], ["O", "4i", 0.1042, 0, 0.433], ["O", "4i", 0.1989, 0, 0.119], ["O", "4i", 0.4513, 0, 0.355], ["O", "8j", 0.0704, 0.2551, 0.216], ["O", "8j", 0.1276, 0.2558, 0.8748], ["O", "8j", 0.2405, 0.2605, 0.6518]], "relaxed_in": "r²SCAN", "starting_structure": "a guess, made by putting other elements into another crystal's structure, and relaxing or resizing it with learned potentials"}, "ground_state": {"method": "r²SCAN", "program": "our DFT code", "energy_above_hull_meV_per_atom": 0, "magnetic_order": "antiferromagnetic"}, "notes_on_the_results": {"notes": ["Within 1.5 eV of the Fermi level the density of states, per eV and atom and averaged over about 0.1 eV, is highest (0.96) at the lower end of that range. Within 1.5 eV of the Fermi level it is lowest (0.055) at −0.75 eV.", "The remaining notes are on the crystal's structure and ground state.", "The ground state leaves out spin–orbit coupling, which is strong on Ru, and can change or remove the moments, and with them the order and any gap."]}, "run_times": {"this_property": ["Our DFT code, r²SCAN single point with density of states, 2 runs (60 atoms, 84 k-points, 420-point k-mesh for the density of states, spin-polarised): 11 to 14 min each on 16 vCPUs (AMD EPYC).", "Of these, the runs added for the analysis of the shells (methods run: r²SCAN) used 2.9 vCPU-hours.", "Of these, the runs added for the analysis of the Fermi level (methods run: r²SCAN) used 3.7 vCPU-hours.", "A calculation may also rest on runs that weren't added for it."]}}